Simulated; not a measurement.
{"series": "The (111) films of TiSi2 (C54) with both faces ending in Si that, as cut, lies 0.28 Å above the next layer, of Si, with F on the upper face", "what_changes": "the thickness", "about": "These values are gathered from the members' own records, and the series may have further members that aren't given here. A pair of members is compared in the methods that have both. The methods disagree on it if two put it in opposite orders, each by more than any stated margin, and it's otherwise too close to tell if one is within that margin. Signs are counted likewise. A percentage is null where the mean size is within the margin. Agreement between methods doesn't show that they're right.", "quantities": [{"quantity": "the ballistic conductance per area along [1-10], in 1/(fΩ m²)", "methods_and_checks": ["Plane-wave DFT in VASP, for perfect, free-standing cuts through the crystal, relaxed in r²SCAN, and scaled to each other method's lattice. The cover has one atom in each repeat of the bare film, or 4.4 per nm². It's perfectly ordered, so it changes the bands but scatters nothing. Its atoms lie 4.8 Å apart, in rows that are 4.7 Å apart and run at 0° to [1-10] and 76° to [10-1]. Sizes are nominal. The ballistic conductance counts the open channels at 300 K, and isn't a resistivity. It hasn't been checked against measurements."], "members": [{"member": "0.87 nm, of Ti4FSi10", "note": "Of the bare film. An atom moved by 0.7 Å from the ideal cut, so this has partly rebuilt itself, and may no longer have the named faces or the crystal's packing.", "r²SCAN": 0.359, "PBEsol": 0.362, "RPBE": 0.357}, {"member": "1.24 nm, of Ti6FSi14", "note": "Of the bare film. An atom moved by 0.7 Å from the ideal cut, so this has partly rebuilt itself, and may no longer have the named faces or the crystal's packing.", "r²SCAN": 0.42, "PBEsol": 0.417, "RPBE": 0.418}], "agreement": {"margin": 0.02, "all methods": {"on_each_member's_sign": {"agree": 2, "disagree": 0}, "on_each_pair's_order": {"agree": 1, "disagree": 0}}, "PBEsol against r²SCAN": {"on_each_member's_sign": {"agree": 2, "disagree": 0}, "on_each_pair's_order": {"agree": 1, "disagree": 0}, "mean_difference": 0.0, "mean_absolute_difference_as_percent_of_the_mean_size": 0.8, "mean_absolute_difference_in_changes_between_members_as_percent_of_their_mean_size": 9.8}, "RPBE against r²SCAN": {"on_each_member's_sign": {"agree": 2, "disagree": 0}, "on_each_pair's_order": {"agree": 1, "disagree": 0}, "mean_difference": -0.002, "mean_absolute_difference_as_percent_of_the_mean_size": 0.5, "mean_absolute_difference_in_changes_between_members_as_percent_of_their_mean_size": 0.0}}}, {"quantity": "the ballistic conductance per area along [10-1], in 1/(fΩ m²)", "methods_and_checks": ["Plane-wave DFT in VASP, for perfect, free-standing cuts through the crystal, relaxed in r²SCAN, and scaled to each other method's lattice. The cover has one atom in each repeat of the bare film, or 4.4 per nm². It's perfectly ordered, so it changes the bands but scatters nothing. Its atoms lie 4.8 Å apart, in rows that are 4.7 Å apart and run at 0° to [1-10] and 76° to [10-1]. Sizes are nominal. The ballistic conductance counts the open channels at 300 K, and isn't a resistivity. It hasn't been checked against measurements."], "members": [{"member": "0.87 nm, of Ti4FSi10", "note": "Of the bare film. An atom moved by 0.7 Å from the ideal cut, so this has partly rebuilt itself, and may no longer have the named faces or the crystal's packing.", "r²SCAN": 0.351, "PBEsol": 0.346, "RPBE": 0.349}, {"member": "1.24 nm, of Ti6FSi14", "note": "Of the bare film. An atom moved by 0.7 Å from the ideal cut, so this has partly rebuilt itself, and may no longer have the named faces or the crystal's packing.", "r²SCAN": 0.369, "PBEsol": 0.367, "RPBE": 0.371}], "agreement": {"margin": 0.02, "all methods": {"on_each_member's_sign": {"agree": 2, "disagree": 0}, "on_each_pair's_order": {"agree": 0, "disagree": 0, "too_close_to_tell": 1}}, "PBEsol against r²SCAN": {"on_each_member's_sign": {"agree": 2, "disagree": 0}, "on_each_pair's_order": {"agree": 0, "disagree": 0, "too_close_to_tell": 1}, "mean_difference": -0.0035, "mean_absolute_difference_as_percent_of_the_mean_size": 1.0, "mean_absolute_difference_in_changes_between_members_as_percent_of_their_mean_size": null}, "RPBE against r²SCAN": {"on_each_member's_sign": {"agree": 2, "disagree": 0}, "on_each_pair's_order": {"agree": 0, "disagree": 0, "too_close_to_tell": 1}, "mean_difference": 0.0, "mean_absolute_difference_as_percent_of_the_mean_size": 0.6, "mean_absolute_difference_in_changes_between_members_as_percent_of_their_mean_size": null}}}, {"quantity": "the adsorption energy over half a molecule, in eV", "methods_and_checks": ["Plane-wave DFT in VASP, for perfect, free-standing cuts through the crystal, relaxed in r²SCAN, and scaled to each other method's lattice. The cover has one atom in each repeat of the bare film, or 4.4 per nm². It's perfectly ordered, so it changes the bands but scatters nothing. Its atoms lie 4.8 Å apart, in rows that are 4.7 Å apart and run at 0° to [1-10] and 76° to [10-1]. Sizes are nominal. The ballistic conductance counts the open channels at 300 K, and isn't a resistivity. It hasn't been checked against measurements."], "members": [{"member": "0.87 nm, of Ti4FSi10", "note": "Of the bare film. An atom moved by 0.7 Å from the ideal cut, so this has partly rebuilt itself, and may no longer have the named faces or the crystal's packing.", "r²SCAN": -4.08, "PBEsol": -3.84, "RPBE": -3.65}, {"member": "1.24 nm, of Ti6FSi14", "note": "Of the bare film. An atom moved by 0.7 Å from the ideal cut, so this has partly rebuilt itself, and may no longer have the named faces or the crystal's packing.", "r²SCAN": -4.07, "PBEsol": -3.96, "RPBE": -3.7}], "agreement": {"margin": 0.03, "all methods": {"on_each_member's_sign": {"agree": 2, "disagree": 0}, "on_each_pair's_order": {"agree": 0, "disagree": 0, "too_close_to_tell": 1}}, "PBEsol against r²SCAN": {"on_each_member's_sign": {"agree": 2, "disagree": 0}, "on_each_pair's_order": {"agree": 0, "disagree": 0, "too_close_to_tell": 1}, "mean_difference": 0.175, "mean_absolute_difference_as_percent_of_the_mean_size": 4.3, "mean_absolute_difference_in_changes_between_members_as_percent_of_their_mean_size": null}, "RPBE against r²SCAN": {"on_each_member's_sign": {"agree": 2, "disagree": 0}, "on_each_pair's_order": {"agree": 0, "disagree": 0, "too_close_to_tell": 1}, "mean_difference": 0.4, "mean_absolute_difference_as_percent_of_the_mean_size": 9.8, "mean_absolute_difference_in_changes_between_members_as_percent_of_their_mean_size": null}}}]}